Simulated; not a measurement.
{"property": "energy of slip along a plane", "host": "NiAl", "host_structure": "B2", "slip": "slip by [0 0 1] on (1 1 0)", "series": ["The slip by [0 0 1] on (1 1 0) in B2 crystals", "Slip in B2 NiAl"], "definition": "It's the generalised stacking-fault energy: the excess over the perfect crystal, for each unit of area, as the crystal above a plane slips on that below. Its highest value is the unstable fault energy, and isn't a dislocation's Peierls barrier. On the straight path the atoms and the cell relax only along the normal. Its second half mirrors its first. On the free path they also relax sideways, at right angles to the vector. No atom relaxes along the vector, and the plane keeps its smallest cell, so a lower route may exist.", "method": "r²SCAN, with plane waves and PAW, in a leaning periodic cell of 22 atoms with no vacuum, and one slip plane in its 22 Å. The learned potential PET-MAD mapped 121 shifts, up to 1.0 Å to either side of the straight path. Its lowest route gave the free path's starts. The plane waves faded out smoothly about a cutoff of 480 eV, with Gaussian smearing of 0.2 eV, and energies are taken to zero width. It was relaxed on 12×8×2 (generalised) k-points, and its energy is on 20×14×2 (generalised). The DFT code's search for lower electronic states ran on each final structure, and included magnetic ones. PBEsol, RPBE and LDA repeated the highest points as single points on r²SCAN's structures, at 360, 360 and 360 eV. The structures were scaled by 0.999 for PBEsol, 1.018 for RPBE and 0.989 for LDA, which brings the pure host to that functional's own volume. There is no spin–orbit coupling, and no vibration or temperature. Neighbours are listed out to 3.03 Å, or to 1.22 times the nearest one's distance if that is more.", "known_errors": "The energy of slip hasn't been checked against measurements. Cells half as long again moved six curves' tops by 0.3% on average. A search on a wider grid, with about four times the points, found no lower unbroken path for any of 20 curves drawn at random.", "geometry_r2SCAN": {"vector_in_the_printed_cells_ang": [-2.864, 0.0, 0.0], "its_length_ang": 2.864, "gap_between_the_atomic_planes_ang": 2.025}, "straight_path": {"highest_energy_mJ_per_m2": {"r2SCAN": 1449, "PBEsol": 1314, "RPBE": 1166, "LDA": 1338}, "agreement": "The methods agree on the sign. They span 283, or 21% of their mean size.", "its_share_of_the_vector": 0.5, "steepest_slope_r2SCAN_GPa": 16.67, "curve_r2SCAN": {"share_of_the_vector": [0.1, 0.2, 0.3, 0.4, 0.5], "energy_mJ_per_m2": [223, 681, 1095, 1365, 1449], "restoring_stress_GPa": [13.94, 16.28, 12.21, 6.46, 0.0], "expansion_along_the_normal_ang": [0.04, 0.14, 0.25, 0.32, 0.34], "shortest_distance_across_the_plane_ang": ["Al–Ni 2.38", "Ni–Al 2.37", "Al–Ni 2.40", "Al–Ni 2.43", "Ni–Al 2.44"]}, "at_the_highest_point_r2SCAN": {"on_the_coarser_mesh_mJ_per_m2": 1418, "nearest_inequivalent_atoms": [{"element": "Ni", "height_ang": -1.41, "neighbours_ang": "2 Al at 2.400, 1 Al at 2.438, 4 Al at 2.487, 2 Ni at 2.763, 2 Ni at 2.864", "bader_charge_e": -1.93}, {"element": "Al", "height_ang": -1.22, "neighbours_ang": "1 Ni at 2.438, 4 Ni at 2.487, 2 Ni at 2.514, 2 Al at 2.864, 2 Al at 2.927", "bader_charge_e": 1.78}, {"element": "Al", "height_ang": 1.03, "neighbours_ang": "1 Ni at 2.438, 4 Ni at 2.487, 2 Ni at 2.514, 2 Al at 2.864, 2 Al at 2.927", "bader_charge_e": 1.78}, {"element": "Ni", "height_ang": 1.22, "neighbours_ang": "2 Al at 2.400, 1 Al at 2.438, 4 Al at 2.487, 2 Ni at 2.763, 2 Ni at 2.864", "bader_charge_e": -1.93}, {"element": "Ni", "height_ang": 3.1, "neighbours_ang": "4 Al at 2.481, 2 Al at 2.496, 2 Al at 2.514, 2 Ni at 2.763, 2 Ni at 2.864, 2 Ni at 2.876", "bader_charge_e": -1.8}, {"element": "Al", "height_ang": 3.14, "neighbours_ang": "2 Ni at 2.400, 2 Ni at 2.457, 4 Ni at 2.481, 2 Al at 2.845, 2 Al at 2.864, 2 Al at 2.927", "bader_charge_e": 1.99}], "cell_ang": [[2.864, 0.0, 0.0], [0.0, 4.05, 0.0], [-1.432, -2.025, 22.619]], "atoms_ang": ["Ni 0.000 2.025 0.945", "Al 1.432 0.000 0.951", "Ni 0.000 0.000 2.973", "Al 1.432 2.025 2.972", "Ni 0.000 2.025 5.001", "Al 1.432 0.000 4.998", "Ni 0.000 0.000 7.043", "Al 1.432 2.025 6.997", "Ni 0.000 2.025 8.922", "Al 1.432 0.000 9.109", "Ni 1.432 0.000 11.547", "Al 0.000 2.025 11.360", "Ni 1.432 2.025 13.426", "Al 0.000 0.000 13.473", "Ni 1.432 0.000 15.469", "Al 0.000 2.025 15.471", "Ni 1.432 2.025 17.497", "Al 0.000 0.000 17.498", "Ni 1.432 0.000 19.525", "Al 0.000 2.025 19.518", "Ni 1.432 2.025 21.544", "Al 0.000 0.000 21.544"]}}, "free_path": {"highest_energy_mJ_per_m2": {"r2SCAN": 804, "PBEsol": 749, "RPBE": 653, "LDA": 776}, "its_share_of_the_vector": 0.3, "curve_r2SCAN": {"share_of_the_vector": [0.1, 0.2, 0.3, 0.4, 0.5, 0.6, 0.7, 0.8, 0.9], "energy_mJ_per_m2": [227, 662, 804, 669, 554, 669, 804, 662, 227], "restoring_stress_GPa": [13.95, 12.35, -1.63, -6.44, 0.0, 6.44, 1.63, -12.35, -13.95], "expansion_along_the_normal_ang": [0.04, 0.12, 0.14, 0.1, 0.1, 0.14, 0.12, 0.04], "move_to_the_side_ang": [-0.01, -0.39, -0.86, -1.13, -1.22, -1.13, -0.86, -0.39, -0.01], "shortest_distance_across_the_plane_ang": ["Ni–Al 2.38", "Ni–Al 2.39", "Ni–Al 2.46", "Ni–Al 2.49", "Ni–Al 2.50", "Ni–Al 2.49", "Ni–Al 2.46", "Ni–Al 2.39", "Ni–Al 2.38"]}, "at_the_highest_point_r2SCAN": {"on_the_coarser_mesh_mJ_per_m2": 794, "nearest_inequivalent_atoms": [{"element": "Ni", "height_ang": -5.12, "neighbours_ang": "4 Al at 2.477, 4 Al at 2.483, 1 Ni at 2.842, 3 Ni at 2.864, 1 Ni at 2.876, 1 Ni at 2.887", "bader_charge_e": -1.94}, {"element": "Al", "height_ang": -3.1, "neighbours_ang": "2 Ni at 2.467, 4 Ni at 2.477, 2 Ni at 2.484, 1 Al at 2.832, 1 Al at 2.846, 1 Al at 2.853, 2 Al at 2.864, 1 Al at 2.883", "bader_charge_e": 1.96}, {"element": "Ni", "height_ang": -3.09, "neighbours_ang": "2 Al at 2.448, 2 Al at 2.476, 4 Al at 2.486, 2 Ni at 2.844, 1 Ni at 2.854, 2 Ni at 2.864, 1 Ni at 2.887", "bader_charge_e": -1.99}, {"element": "Al", "height_ang": -1.11, "neighbours_ang": "2 Ni at 2.448, 1 Ni at 2.455, 2 Ni at 2.463, 2 Ni at 2.498, 1 Al at 2.659, 1 Al at 2.832, 1 Al at 2.846, 2 Al at 2.864", "bader_charge_e": 1.84}, {"element": "Ni", "height_ang": -1.09, "neighbours_ang": "1 Al at 2.455, 4 Al at 2.465, 2 Al at 2.498, 1 Ni at 2.609, 1 Ni at 2.845, 1 Ni at 2.854, 2 Ni at 2.864", "bader_charge_e": -1.8}, {"element": "Ni", "height_ang": 1.11, "neighbours_ang": "1 Al at 2.455, 4 Al at 2.465, 2 Al at 2.498, 1 Ni at 2.609, 1 Ni at 2.844, 1 Ni at 2.854, 2 Ni at 2.864", "bader_charge_e": -1.8}], "cell_ang": [[2.864, 0.0, 0.0], [0.0, 4.05, 0.0], [-0.859, -1.162, 22.412]], "atoms_ang": ["Ni 0.000 1.986 0.941", "Al 1.432 -0.037 0.939", "Ni 0.000 -0.028 2.959", "Al 1.432 1.996 2.966", "Ni 0.000 2.006 4.993", "Al 1.432 -0.025 4.984", "Ni 0.000 -0.051 7.019", "Al 1.432 1.979 7.015", "Ni 0.000 1.968 9.023", "Al 1.432 -0.036 9.004", "Ni 2.005 0.853 11.220", "Al 0.573 2.857 11.239", "Ni 2.005 2.871 13.224", "Al 0.573 0.841 13.228", "Ni 2.005 0.813 15.250", "Al 0.573 2.844 15.259", "Ni 2.005 2.847 17.284", "Al 0.573 0.823 17.277", "Ni 2.005 0.834 19.302", "Al 0.573 2.856 19.304", "Ni 2.005 2.853 21.327", "Al 0.573 0.828 21.327"]}}, "perfect_crystal_r2SCAN": {"space_group": "Pm-3m (221)", "unstrained_cell_to_which_the_indices_refer": {"a_ang": 2.864, "b_ang": 2.864, "c_ang": 2.864, "alpha": 90.0, "beta": 90.0, "gamma": 90.0}, "bulk_modulus_at_fixed_shape_and_sites_GPa": 176, "atoms": [{"element": "Ni", "neighbours_ang": "8 Al at 2.480, 6 Ni at 2.864", "bader_charge_e": -1.94}, {"element": "Al", "neighbours_ang": "8 Ni at 2.480, 6 Al at 2.864", "bader_charge_e": 1.94}]}, "run_times": ["r²SCAN relaxation of the perfect crystal, in the DFT code (2 atoms): 16 s on 8 vCPUs (AMD EPYC).", "a search of paths of slip on the learned potential PET-MAD (12 atoms): 20 s on 16 vCPUs (Intel Xeon).", "r²SCAN single points of the perfect crystal, in the DFT code (22 atoms): 221 s on 8 vCPUs (AMD EPYC).", "r²SCAN relaxations and single points along a slip, in the DFT code, 3 runs (22 atoms): 309 to 1,513 s each on 16 vCPUs (AMD EPYC).", "PBEsol search for the perfect crystal's volume, in the DFT code (2 atoms): 5 s on 8 vCPUs (AMD EPYC).", "PBEsol single points on r²SCAN's structures, in the DFT code (22 atoms): 121 s on 16 vCPUs (AMD EPYC).", "RPBE search for the perfect crystal's volume, in the DFT code (2 atoms): 7 s on 8 vCPUs (AMD EPYC).", "RPBE single points on r²SCAN's structures, in the DFT code (22 atoms): 134 s on 16 vCPUs (AMD EPYC).", "LDA search for the perfect crystal's volume, in the DFT code (2 atoms): 6 s on 8 vCPUs (AMD EPYC).", "LDA single points on r²SCAN's structures, in the DFT code (22 atoms): 120 s on 16 vCPUs (AMD EPYC)."]}